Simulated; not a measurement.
{"material": "P4₂/m PdS(110) on Pnma YF₃(010)", "family": "junctions of semiconductors and insulators", "design": {"substrate": "YF3", "film": "PdS", "fit": 1}, "method": "One abrupt interface between two stoichiometric slabs in vacuum, at 0 K, with the film strained to the substrate. Indices are on the axes of each space group's standard setting. Each crystal was relaxed beforehand in r²SCAN+rVV10 in VASP. The learned potential PET-MAD ranked its faces and endings, and with D3 chose the arrangement, and but for magnetic metals and some other magnets set the film's thinning and inner displacements and each slab's far face, which DFT holds as they are. r²SCAN+rVV10 in our DFT code (PAW, 480 eV, dipole correction) relaxed up to 6 Å on each side of the interface, and the same atoms of each slab alone, for up to three pairs of endings. The values are those of the pair with the highest work of separation less the cost of its two cuts, which is the potential's less what the bare slabs gain in DFT. Band edges are those of the unstrained bulk crystals in HSE06, plus any spin–orbit shift from r²SCAN in VASP, lined up by the atoms' potentials in each slab's middle, and followed to the interface along any field there.", "check_against_measurements": {"summary": "The valence offsets were compared with published measurements on 103 pairs, whatever face was measured, and the conduction offsets on 40, many of them derived from measured gaps. They were 0.91 and 0.93 eV off (root mean square). Half of the valence offsets were within 0.38 eV, but 19 missed by over 1 eV, and the worst by 3.9 eV. Sorted afterwards, those with a face that is said to be made neutral by a partly filled plane, or with a warning of a field, did no better than predicting no change, and those with a gap of over 6 eV were about 1.2 eV off. The work and the dipole are unchecked. About a fifth of the library was added after this comparison: most of its magnets, ordered alloys and semimetals, every crystal of over 24 atoms, and those with Pr, Nd or a noble gas.", "properties": {"valence offset": {"bar": "missed, with a mean error in a change of 0.92 eV, against a bar of 0.35 and 1.76 for predicting no change", "least_change_taken_as_resolved": "0.95 eV"}, "conduction offset": {"bar": "missed, with a mean error in a change of 0.70 eV, against a bar of 0.35 and 1.42 for predicting no change", "least_change_taken_as_resolved": "0.95 eV"}}}, "warnings": ["Nothing tests how far the two crystals would react in time, or whether this interface could be grown. Other faces, endings or oxygen contents can give very different values."], "caution": "Some of these results are doubtful; see the notes after them.", "substrate": {"formula": "YF3", "space_group": "Pnma", "lattice_lengths_A": [6.37, 6.835, 4.34], "face": "(010)", "cells_in_the_ending": 1, "outer_planes_before_relaxing": "F₂, Y₂F₂ at 1.3 Å, F₂ at 2.6 Å", "on_the_relaxed_bare_face": "each element's outermost atom lies at a depth of 0.0 Å for F and 1.3 Å for Y", "hse06_gap_eV": 10.31, "r2scan_rvv10_gap_without_spin_orbit_coupling_eV": 8.72, "spin_orbit_coupling_included": true, "bare_ionisation_energy_eV": 10.79, "bare_electron_affinity_eV": 0.48}, "film": {"formula": "PdS", "space_group": "P4_2/m", "lattice_lengths_A": [6.448, 6.448, 6.615], "face": "(110)", "cells_in_the_ending": 1, "outer_planes_before_relaxing": "PdS₂, Pd₂ at 1.2 Å, S₂ at 1.8 Å, Pd₂ at 2.3 Å (the cut goes through a plane of Pd₂S₄, and leaves it partly filled, with PdS₂)", "on_the_relaxed_bare_face": "each element's outermost atom lies at a depth of 0.0 Å for S and 0.5 Å for Pd", "note": "The lattice lengths are the unstrained crystal's, and the bare levels the strained film's.", "hse06_gap_eV": 0.88, "r2scan_rvv10_gap_without_spin_orbit_coupling_eV": 0.17, "spin_orbit_coupling_included": true, "bare_ionisation_energy_eV": 6.95, "bare_electron_affinity_eV": 6.07}, "fit": "1 cell of PdS(110) on 2 of YF₃(010), with [001] along [100], in 55.3 Å² and 176 atoms; the film is strained by −3.7% and −4.8% in the plane and +5.0% along its normal", "values": {"valence_offset_eV": 3.55, "conduction_offset_eV": -5.88, "work_of_separation_J_per_m2": 0.32, "shortest_distance_across_A": 2.61, "interface_dipole_eV": -0.29, "alignment": "straddling (type I), with the lower conduction edge in PdS and the higher valence edge in PdS"}, "standard_errors": {}, "definitions": {"valence_offset_eV": "The film's valence edge less the substrate's.", "conduction_offset_eV": "The film's conduction edge less the substrate's.", "work_of_separation_J_per_m2": "The energy to part the interface into two relaxed slabs, with the film still strained.", "shortest_distance_across_A": "The shortest distance between an atom of the substrate and one of the film.", "interface_dipole_eV": "How far joining raises the film's levels against the substrate's, from where a common vacuum level puts them."}, "search": ["the learned potential PET-MAD, with D3's dispersion, relaxed 32 placings, and has a work of separation of 0.32 J/m² for this one", "YF₃ ends, before relaxing and in one cell of its face, in F₂, Y₂F₂ at 1.3 Å, F₂ at 2.6 Å", "PdS ends, before relaxing and in one cell of its face, in PdS₂, Pd₂ at 1.2 Å, S₂ at 1.8 Å, Pd₂ at 2.3 Å (the cut goes through a plane of Pd₂S₄, and leaves it partly filled, with PdS₂)"], "other_endings": [], "bonding": "shortest distance across 2.61 Å (Pd–F, the film's atom first); contacts within 1.17 times their covalent radii and 0.7 Å of both atoms' shortest: S–Y 3.6 per nm² at 3.29–3.32 Å", "structure": {"cell_A": [[0.0, 6.37, 0.0], [-8.679, 0.0, 0.0], [0.0, 0.0, 60.48]], "symbols": "F F Y Y F F F F F F Y Y F F F F F F Y Y F F F F F F Y Y F F F F F F Y Y F F F F F F Y Y F F F F F F Y Y F F F F F F Y Y F F F F F F Y Y F F F F F F Y Y F F F F F F Y Y F F F F F F Y Y F F F F Pd S S Pd Pd S S Pd Pd S S Pd Pd S S Pd Pd S S Pd Pd S S Pd Pd S S Pd Pd S S Pd Pd S S Pd Pd S S Pd Pd S S Pd Pd S S Pd Pd S S Pd Pd S S Pd Pd S S Pd Pd S S Pd Pd S S Pd Pd S S Pd Pd S S Pd Pd S S Pd", "substrate_atoms": 96, "positions_from_the_learned_potential_A": [[-1.57, 4.19, 7.45], [-0.6, 1.01, 7.45], [-0.34, 5.56, 8.71], [-1.83, 2.38, 8.71], [-3.89, 3.32, 8.67], [-2.61, 0.13, 8.67], [-0.55, 1.05, 10.03], [-1.62, 4.24, 10.03], [-3.82, 5.33, 10.87], [-2.69, 2.14, 10.87], [-4.07, 0.84, 12.16], [-2.45, 4.02, 12.16], [-0.37, 3.05, 12.17], [-1.8, 6.23, 12.17], [-2.68, 2.13, 13.45], [-3.83, 5.31, 13.45], [-1.66, 4.24, 14.31], [-0.51, 1.06, 14.31], [-0.27, 5.54, 15.59], [-1.9, 2.35, 15.59], [-3.97, 3.32, 15.59], [-2.54, 0.13, 15.59], [-0.51, 1.06, 16.86], [-1.66, 4.24, 16.86], [-3.83, 5.31, 17.73], [-2.68, 2.13, 17.73], [-4.07, 0.83, 19.0], [-2.44, 4.02, 19.0], [-0.37, 3.05, 19.0], [-1.8, 6.24, 19.0], [-2.68, 2.13, 20.28], [-3.83, 5.31, 20.28], [-1.66, 4.24, 21.14], [-0.51, 1.06, 21.14], [-0.28, 5.54, 22.43], [-1.89, 2.35, 22.44], [-3.97, 3.32, 22.42], [-2.54, 0.14, 22.43], [-0.52, 1.05, 23.73], [-1.64, 4.23, 23.74], [-3.79, 5.3, 24.56], [-2.7, 2.14, 24.58], [-4.02, 0.8, 25.84], [-2.5, 4.0, 25.95], [-0.42, 3.03, 25.92], [-1.73, 6.22, 25.89], [-2.92, 2.18, 27.15], [-3.8, 5.39, 27.15], [-5.91, 4.19, 7.45], [-4.94, 1.01, 7.45], [-4.68, 5.56, 8.71], [-6.17, 2.38, 8.71], [-8.23, 3.32, 8.67], [-6.95, 0.13, 8.67], [-4.89, 1.05, 10.03], [-5.96, 4.24, 10.03], [-8.16, 5.33, 10.87], [-7.03, 2.14, 10.87], [-8.41, 0.84, 12.16], [-6.79, 4.02, 12.16], [-4.71, 3.05, 12.17], [-6.14, 6.23, 12.17], [-7.02, 2.13, 13.45], [-8.17, 5.31, 13.45], [-6.0, 4.24, 14.31], [-4.85, 1.06, 14.31], [-4.61, 5.54, 15.59], [-6.24, 2.35, 15.59], [-8.31, 3.32, 15.59], [-6.88, 0.13, 15.59], [-4.85, 1.06, 16.86], [-6.0, 4.24, 16.86], [-8.17, 5.31, 17.73], [-7.02, 2.13, 17.73], [-8.41, 0.83, 19.0], [-6.78, 4.02, 19.0], [-4.71, 3.05, 19.0], [-6.14, 6.24, 19.0], [-7.02, 2.13, 20.28], [-8.17, 5.31, 20.28], [-6.0, 4.24, 21.14], [-4.85, 1.06, 21.14], [-4.6, 5.53, 22.42], [-6.24, 2.34, 22.42], [-8.31, 3.32, 22.43], [-6.88, 0.13, 22.42], [-4.84, 1.05, 23.7], [-6.01, 4.24, 23.7], [-8.15, 5.32, 24.57], [-7.06, 2.12, 24.56], [-8.36, 0.81, 25.91], [-6.82, 4.0, 25.82], [-4.79, 3.09, 25.85], [-6.07, 6.26, 25.85], [-7.01, 2.19, 27.14], [-7.96, 5.36, 27.13], [-7.08, 5.53, 51.84], [-8.35, 4.03, 53.03], [-8.34, 0.67, 53.03], [-1.18, 5.54, 51.97], [-7.8, 2.35, 51.57], [-2.52, 0.89, 51.23], [-2.52, 3.82, 51.23], [-4.67, 4.06, 50.51], [-4.67, 0.64, 50.51], [-6.9, 3.86, 50.01], [-6.9, 0.84, 50.02], [-1.58, 2.35, 49.65], [-8.21, 5.54, 49.11], [-0.94, 0.71, 48.11], [-0.94, 4.0, 48.11], [-2.61, 5.54, 48.19], [-6.94, 2.35, 48.14], [-4.3, 4.04, 48.21], [-4.31, 0.67, 48.21], [-5.74, 5.54, 47.15], [-3.7, 2.35, 46.81], [-6.95, 0.91, 46.32], [-6.95, 3.79, 46.32], [-0.51, 3.93, 45.78], [-0.51, 0.78, 45.77], [-2.74, 3.8, 45.22], [-2.74, 0.92, 45.22], [-5.99, 2.36, 44.74], [-3.95, 5.54, 44.4], [-5.32, 0.69, 43.29], [-5.32, 4.03, 43.29], [-7.02, 5.54, 43.38], [-2.68, 2.35, 43.38], [-0.03, 4.02, 43.47], [-0.04, 0.68, 43.47], [-1.4, 5.54, 42.36], [-8.04, 2.35, 42.02], [-2.61, 0.91, 41.53], [-2.61, 3.79, 41.53], [-4.84, 3.93, 40.99], [-4.85, 0.78, 40.99], [-7.08, 3.8, 40.44], [-7.08, 0.92, 40.44], [-1.65, 2.36, 39.95], [-8.29, 5.54, 39.61], [-0.98, 0.69, 38.5], [-0.98, 4.03, 38.5], [-2.68, 5.54, 38.59], [-7.02, 2.35, 38.59], [-4.37, 4.02, 38.68], [-4.37, 0.68, 38.68], [-5.74, 5.54, 37.57], [-3.7, 2.35, 37.23], [-6.95, 0.91, 36.74], [-6.95, 3.79, 36.74], [-0.51, 3.93, 36.2], [-0.51, 0.78, 36.2], [-2.74, 3.8, 35.65], [-2.74, 0.92, 35.65], [-5.99, 2.36, 35.16], [-3.98, 5.54, 34.86], [-5.39, 0.67, 33.77], [-5.39, 4.06, 33.77], [-7.1, 5.55, 33.8], [-2.74, 2.36, 33.79], [-0.11, 4.03, 33.88], [-0.11, 0.69, 33.87], [-1.5, 5.54, 32.77], [-8.11, 2.36, 32.42], [-2.8, 0.87, 31.97], [-2.8, 3.84, 31.97], [-4.99, 4.03, 31.49], [-5.0, 0.7, 31.48], [-7.22, 3.92, 30.88], [-7.21, 0.87, 30.83], [-2.04, 2.37, 30.37], [-8.64, 5.58, 30.1], [-1.1, 0.81, 28.88], [-1.19, 3.97, 28.93], [-8.14, 2.42, 29.38]], "relaxed_positions_A": [[-1.57, 4.19, 7.45], [-0.6, 1.01, 7.45], [-0.34, 5.56, 8.71], [-1.83, 2.38, 8.71], [-3.89, 3.32, 8.67], [-2.61, 0.13, 8.67], [-0.55, 1.05, 10.03], [-1.62, 4.24, 10.03], [-3.82, 5.33, 10.87], [-2.69, 2.14, 10.87], [-4.07, 0.84, 12.16], [-2.45, 4.02, 12.16], [-0.37, 3.05, 12.17], [-1.8, 6.23, 12.17], [-2.68, 2.13, 13.45], [-3.83, 5.31, 13.45], [-1.66, 4.24, 14.31], [-0.51, 1.06, 14.31], [-0.27, 5.54, 15.59], [-1.9, 2.35, 15.59], [-3.97, 3.32, 15.59], [-2.54, 0.13, 15.59], [-0.51, 1.06, 16.86], [-1.66, 4.24, 16.86], [-3.83, 5.31, 17.73], [-2.68, 2.13, 17.73], [-4.07, 0.83, 19.0], [-2.44, 4.02, 19.0], [-0.37, 3.05, 19.0], [-1.8, 6.24, 19.0], [-2.68, 2.13, 20.28], [-3.83, 5.31, 20.28], [-1.66, 4.24, 21.14], [-0.51, 1.06, 21.14], [-0.29, 5.54, 22.43], [-1.88, 2.36, 22.43], [-3.96, 3.32, 22.42], [-2.54, 0.14, 22.42], [-0.52, 1.05, 23.73], [-1.64, 4.23, 23.73], [-3.78, 5.31, 24.54], [-2.7, 2.14, 24.56], [-4.01, 0.81, 25.82], [-2.51, 4.0, 25.91], [-0.43, 3.02, 25.91], [-1.72, 6.22, 25.89], [-2.9, 2.18, 27.13], [-3.79, 5.39, 27.12], [-5.91, 4.19, 7.45], [-4.94, 1.01, 7.45], [-4.68, 5.56, 8.71], [-6.17, 2.38, 8.71], [-8.23, 3.32, 8.67], [-6.95, 0.13, 8.67], [-4.89, 1.05, 10.03], [-5.96, 4.24, 10.03], [-8.16, 5.33, 10.87], [-7.03, 2.14, 10.87], [-8.41, 0.84, 12.16], [-6.79, 4.02, 12.16], [-4.71, 3.05, 12.17], [-6.14, 6.23, 12.17], [-7.02, 2.13, 13.45], [-8.17, 5.31, 13.45], [-6.0, 4.24, 14.31], [-4.85, 1.06, 14.31], [-4.61, 5.54, 15.59], [-6.24, 2.35, 15.59], [-8.31, 3.32, 15.59], [-6.88, 0.13, 15.59], [-4.85, 1.06, 16.86], [-6.0, 4.24, 16.86], [-8.17, 5.31, 17.73], [-7.02, 2.13, 17.73], [-8.41, 0.83, 19.0], [-6.78, 4.02, 19.0], [-4.71, 3.05, 19.0], [-6.14, 6.24, 19.0], [-7.02, 2.13, 20.28], [-8.17, 5.31, 20.28], [-6.0, 4.24, 21.14], [-4.85, 1.06, 21.14], [-4.61, 5.54, 22.42], [-6.23, 2.35, 22.41], [-8.31, 3.33, 22.42], [-6.88, 0.14, 22.42], [-4.85, 1.05, 23.7], [-6.0, 4.24, 23.69], [-8.14, 5.32, 24.55], [-7.06, 2.12, 24.53], [-8.34, 0.81, 25.88], [-6.82, 4.0, 25.8], [-4.78, 3.09, 25.82], [-6.06, 6.25, 25.83], [-6.99, 2.18, 27.09], [-7.96, 5.36, 27.12], [-7.07, 5.53, 51.85], [-8.33, 4.03, 53.04], [-8.33, 0.66, 53.04], [-1.17, 5.54, 51.97], [-7.78, 2.35, 51.58], [-2.51, 0.89, 51.24], [-2.51, 3.81, 51.24], [-4.66, 4.05, 50.51], [-4.66, 0.63, 50.51], [-6.89, 3.86, 50.02], [-6.89, 0.84, 50.02], [-1.57, 2.35, 49.66], [-8.19, 5.53, 49.12], [-0.93, 0.71, 48.12], [-0.93, 3.99, 48.12], [-2.6, 5.54, 48.19], [-6.93, 2.35, 48.15], [-4.29, 4.03, 48.22], [-4.3, 0.67, 48.22], [-5.73, 5.53, 47.16], [-3.68, 2.35, 46.81], [-6.94, 0.91, 46.32], [-6.94, 3.79, 46.33], [-0.49, 3.92, 45.78], [-0.5, 0.78, 45.78], [-2.73, 3.79, 45.23], [-2.73, 0.92, 45.23], [-5.98, 2.35, 44.75], [-3.94, 5.54, 44.41], [-5.31, 0.69, 43.3], [-5.31, 4.03, 43.3], [-7.0, 5.54, 43.38], [-2.67, 2.35, 43.38], [-0.02, 4.02, 43.48], [-0.02, 0.68, 43.47], [-1.39, 5.53, 42.37], [-8.02, 2.35, 42.02], [-2.6, 0.91, 41.53], [-2.6, 3.79, 41.54], [-4.83, 3.92, 40.99], [-4.83, 0.78, 40.99], [-7.07, 3.79, 40.44], [-7.07, 0.92, 40.44], [-1.64, 2.35, 39.96], [-8.28, 5.54, 39.62], [-0.97, 0.69, 38.51], [-0.97, 4.03, 38.51], [-2.66, 5.54, 38.6], [-7.01, 2.35, 38.59], [-4.36, 4.02, 38.69], [-4.36, 0.68, 38.68], [-5.73, 5.53, 37.58], [-3.68, 2.35, 37.24], [-6.94, 0.91, 36.75], [-6.94, 3.79, 36.75], [-0.49, 3.92, 36.2], [-0.5, 0.78, 36.2], [-2.73, 3.79, 35.65], [-2.73, 0.92, 35.65], [-5.98, 2.35, 35.17], [-3.97, 5.54, 34.86], [-5.38, 0.65, 33.76], [-5.37, 4.06, 33.77], [-7.09, 5.54, 33.8], [-2.74, 2.35, 33.79], [-0.11, 4.03, 33.89], [-0.11, 0.68, 33.88], [-1.52, 5.54, 32.77], [-8.11, 2.36, 32.46], [-2.8, 0.87, 31.96], [-2.81, 3.83, 31.97], [-5.01, 4.05, 31.5], [-5.0, 0.69, 31.49], [-7.25, 3.92, 30.92], [-7.23, 0.87, 30.86], [-2.1, 2.37, 30.33], [-8.66, 5.58, 30.11], [-1.1, 0.82, 28.87], [-1.19, 3.97, 28.92], [-8.16, 2.42, 29.4]], "largest_force_eV_per_A": 0.06}, "notes_on_the_results": {"warnings": ["PdS's bare levels, and so the dipole, are those of its partly filled plane, and may be far from a real surface's. So may the line-up, where the crystals hardly bond.", "The joined cell has rearranged, moving an atom of Pd in PdS by 1.2 Å, and another search could end elsewhere."]}, "run_times": ["structure search with the learned potential PET-MAD and D3 (176 atoms): 441 s on 16 vCPUs (AMD EPYC).", "r²SCAN+rVV10 potentials and edges of a bulk crystal in our DFT code, 2 runs (16 atoms): 5 to 8 s each on 16 vCPUs (AMD EPYC, Intel Xeon).", "HSE06 band edges of a bulk crystal in our DFT code, 2 runs (16 atoms): 9 to 10 s each on 16 vCPUs (AMD EPYC, Intel Xeon).", "r²SCAN+rVV10 relaxation of a slab in our DFT code, 3 runs (80 to 176 atoms): 51 to 538 s each on 16 vCPUs (AMD EPYC).", "r²SCAN+rVV10 single point of a slab in our DFT code, 3 runs (80 to 176 atoms): 60 to 399 s each on 16 vCPUs (Intel Xeon)."]}